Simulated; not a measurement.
{"formula": "YScCu", "space_group": "Pnma", "property": "Bader charges", "method": {"name": "r²SCAN, with Bader's analysis of the density", "program": "our DFT code", "known_error": "In our tests on over 100 crystals, our DFT code's and VASP's mean charges of an element differed by 0.01 e in the median, and by about 0.3 e at most, in perchlorates, where our DFT code's match a calculation with all the electrons."}, "notes": ["A Bader charge is not an oxidation state: in a salt it's usually smaller, and in an alloy it also counts how the atoms share the space.", "Our own script averages the atoms' charges, and gives any maximum of the density on a bond between two like atoms of a non-metal or metalloid to those atoms.", "Electrons between the atoms, as in an electride, count as an atom's unless the density has a maximum there."], "caution": "The crystal's structure or ground state is in some doubt; see the notes after the results.", "values": {"mean_charges_e": {"Y": 1.37, "Sc": 1.23, "Cu": -2.6}, "mean_basin_volumes_Å3": {"Y": 18.9, "Sc": 14.4, "Cu": 33.6}}, "structure": {"cell": {"a": 6.907, "b": 4.733, "c": 8.175}, "sites": [["Y", "4c", 0.0285, 0.25, 0.1732], ["Sc", "4c", 0.1347, 0.25, 0.5812], ["Cu", "4c", 0.2602, 0.25, 0.895]], "relaxed_in": "r²SCAN", "starting_structure": "a guess, made by putting other elements into another crystal's structure, and relaxing or resizing it with learned potentials"}, "ground_state": {"method": "r²SCAN", "program": "our DFT code", "energy_above_hull_meV_per_atom": 0, "magnetic_order": "none"}, "notes_on_the_results": {"notes": ["The remaining notes are on the crystal's structure and ground state.", "Learned potentials relaxed some other structures of this formula and put them higher, and DFT didn't calculate them, so one may still be lower."]}, "run_times": {"this_property": ["Our DFT code, r²SCAN single point with Bader charges (12 atoms, 324 k-points): 49 s on 4 vCPUs (AMD EPYC)."]}}